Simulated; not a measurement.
{"formula": "Sc6Co7Al16", "space_group": "Fm-3m", "property": "magnetic ground state among collinear orders", "method": {"name": "r²SCAN", "program": "dft", "known_error": "On metals of V to Ni other than oxides and halides in our tests, it told rightly whether a magnet has a net moment or is an antiferromagnet in 82 of 96, made strong magnets' net moments 14% too large on average, and gave moments to 13 of 22 that have no magnetic order. Its competing phases and elements may have used any of our builds. Put on one zero, their energies agreed within 0.13 meV per atom in nine of ten, but about one magnetic run in fifty ended in another state."}, "structure": {"cell": {"a": 11.983}, "sites": [["Sc", "24e", 0.2936, 0, 0], ["Co", "4a", 0, 0, 0], ["Co", "24d", 0, 0.25, 0.25], ["Al", "32f", 0.1189, 0.1189, 0.1189], ["Al", "32f", 0.3327, 0.3327, 0.3327]], "relaxed_in": "r²SCAN", "starting_structure": "a guess, made by putting other elements into another crystal's structure, and relaxing or resizing it with learned potentials"}, "values": {"magnetic_order": "none", "kind_of_order_is_decided_in_this_method": true, "net_moment_μB_per_formula_unit": 0.0}, "ground_state": {"method": "r²SCAN", "program": "dft", "energy_above_hull_meV_per_atom": 0}, "notes_on_the_results": {"notes": ["No lower state came from starting with parallel or opposed spins."]}}